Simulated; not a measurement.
{"material": "P-4m2 CdZnTe₂(112) [zincblende (110)] on R-3m KSmS₂(10-14)", "family": "junctions of semiconductors and insulators", "design": {"substrate": "KSmS2", "film": "CdZnTe2", "fit": 1}, "method": "One abrupt interface between two stoichiometric slabs in vacuum, at 0 K, with the film strained to the substrate. Indices are on the axes of each space group's standard setting. Each crystal was relaxed beforehand in r²SCAN+rVV10 in VASP. The learned potential PET-MAD ranked its faces and endings, and with D3 chose the arrangement, and but for magnetic metals and some other magnets set the film's thinning and inner displacements and each slab's far face, which DFT holds as they are. r²SCAN+rVV10 in our DFT code (PAW, 480 eV, dipole correction) relaxed up to 6 Å on each side of the interface, and the same atoms of each slab alone, for up to three pairs of endings. The values are those of the pair with the highest work of separation less the cost of its two cuts, which is the potential's less what the bare slabs gain in DFT. Band edges are those of the unstrained bulk crystals in HSE06, plus any spin–orbit shift from r²SCAN in VASP, lined up by the atoms' potentials in each slab's middle, and followed to the interface along any field there.", "check_against_measurements": {"summary": "The valence offsets were compared with published measurements on 103 pairs, whatever face was measured, and the conduction offsets on 40, many of them derived from measured gaps. They were 0.91 and 0.93 eV off (root mean square). Half of the valence offsets were within 0.38 eV, but 19 missed by over 1 eV, and the worst by 3.9 eV. Sorted afterwards, those with a face that is said to be made neutral by a partly filled plane, or with a warning of a field, did no better than predicting no change, and those with a gap of over 6 eV were about 1.2 eV off. The work and the dipole are unchecked. About a fifth of the library was added after this comparison: most of its magnets, ordered alloys and semimetals, every crystal of over 24 atoms, and those with Pr, Nd or a noble gas.", "properties": {"valence offset": {"bar": "missed, with a mean error in a change of 0.92 eV, against a bar of 0.35 and 1.76 for predicting no change", "least_change_taken_as_resolved": "0.95 eV"}, "conduction offset": {"bar": "missed, with a mean error in a change of 0.70 eV, against a bar of 0.35 and 1.42 for predicting no change", "least_change_taken_as_resolved": "0.95 eV"}}}, "known_limit": "Where our DFT code holds a lanthanide's 4f shell in the core, it uses pslibrary's PAW files with an added f projector. That projector was set by agreement with VASP, so a repeat in VASP isn't wholly independent.", "warnings": ["The 4f electrons of Sm are held in the core, as for a trivalent atom, by pslibrary's PAW files with an added f projector that was set by agreement with VASP.", "CdZnTe₂ is a small ordered cell, which stands for a crystal whose mixed atoms are usually disordered. Its gap and band edges may differ from a random one's by a few tenths of an eV.", "Nothing tests how far the two crystals would react in time, or whether this interface could be grown. Other faces, endings or oxygen contents can give very different values."], "substrate": {"formula": "KSmS2", "space_group": "R-3m", "lattice_lengths_A": [4.114, 4.114, 21.859], "face": "(10-14)", "cells_in_the_ending": 1, "outer_planes_before_relaxing": "KSmS, S at 0.3 Å, KSmS at 3.1 Å", "on_the_relaxed_bare_face": "each element's outermost atom lies at a depth of 0.0 Å for S, 0.0 Å for K and 0.3 Å for Sm", "hse06_gap_eV": 3.09, "r2scan_rvv10_gap_without_spin_orbit_coupling_eV": 2.55, "spin_orbit_coupling_included": true, "bare_ionisation_energy_eV": 5.38, "bare_electron_affinity_eV": 2.28}, "film": {"formula": "CdZnTe2", "space_group": "P-4m2", "lattice_lengths_A": [4.431, 4.431, 6.381], "face": "(112)", "cells_in_the_ending": 1, "outer_planes_before_relaxing": "CdZnTe₂, CdZnTe₂ at 2.3 Å", "on_the_relaxed_bare_face": "each element's outermost atom lies at a depth of 0.0 Å for Te, 0.9 Å for Cd and 0.9 Å for Zn", "note": "The lattice lengths are the unstrained crystal's, and the bare levels the strained film's.", "hse06_gap_eV": 1.53, "r2scan_rvv10_gap_without_spin_orbit_coupling_eV": 1.36, "spin_orbit_coupling_included": true, "bare_ionisation_energy_eV": 5.34, "bare_electron_affinity_eV": 3.81}, "fit": "2 cells of CdZnTe₂(112) on 3 of KSmS₂(10-14), with [11-1] along [20-2-1], in 107.4 Å² and 164 atoms; the film is strained by −1.5% and −2.7% in the plane and +1.8% along its normal", "values": {"valence_offset_eV": 1.03, "conduction_offset_eV": -0.53, "work_of_separation_J_per_m2": 0.41, "shortest_distance_across_A": 2.6, "interface_dipole_eV": 1.0, "alignment": "straddling (type I), with the lower conduction edge in CdZnTe₂ and the higher valence edge in CdZnTe₂"}, "standard_errors": {}, "definitions": {"valence_offset_eV": "The film's valence edge less the substrate's.", "conduction_offset_eV": "The film's conduction edge less the substrate's.", "work_of_separation_J_per_m2": "The energy to part the interface into two relaxed slabs, with the film still strained.", "shortest_distance_across_A": "The shortest distance between an atom of the substrate and one of the film.", "interface_dipole_eV": "How far joining raises the film's levels against the substrate's, from where a common vacuum level puts them."}, "search": ["the learned potential PET-MAD, with D3's dispersion, relaxed 32 placings, and has a work of separation of 0.44 J/m² for this one", "KSmS₂ ends, before relaxing and in one cell of its face, in KSmS, S at 0.3 Å, KSmS at 3.1 Å", "CdZnTe₂ ends, before relaxing and in one cell of its face, in CdZnTe₂, CdZnTe₂ at 2.3 Å", "CdZnTe₂'s indices are on its ordered cell's axes, and its (112) is the (110) face of its parent zincblende", "the potential has no spin, and was given Y in place of Sm"], "other_endings": [], "bonding": "shortest distance across 2.60 Å (Cd–S, the film's atom first); contacts within 1.17 times their covalent radii and 0.7 Å of both atoms' shortest: Cd–S 1.9 per nm² at 2.60–2.62 Å, Te–Sm 1.9 per nm² at 3.22 Å, Te–K 2.8 per nm² at 3.30–3.92 Å", "structure": {"cell_A": [[0.0, 8.698, 0.0], [-12.343, 0.0, 0.0], [0.0, 0.0, 56.0]], "symbols": "S K Sm S S K Sm S S K Sm S S K Sm S S K Sm S S K Sm S S K Sm S S K Sm S S K Sm S S K Sm S S K Sm S S K Sm S S K Sm S S K Sm S S K Sm S S K Sm S S K Sm S S K Sm S S K Sm S S K Sm S S K Sm S Te Cd Zn Te Te Cd Zn Te Te Cd Zn Te Te Cd Zn Te Te Cd Zn Te Te Cd Zn Te Te Cd Zn Te Te Cd Zn Te Te Cd Zn Te Te Cd Zn Te Te Cd Zn Te Te Cd Zn Te Te Cd Zn Te Te Cd Zn Te Te Cd Zn Te Te Cd Zn Te Te Cd Zn Te Te Cd Zn Te Te Cd Zn Te Te Cd Zn Te", "substrate_atoms": 84, "positions_from_the_learned_potential_A": [[-6.17, 8.33, 7.15], [-8.22, 5.79, 7.17], [-8.23, 1.36, 7.52], [-6.17, 3.27, 7.49], [-4.11, 1.49, 10.15], [-6.17, 7.68, 10.22], [-6.17, 3.39, 10.23], [-8.23, 5.24, 10.42], [-6.17, 3.34, 13.0], [-8.23, 0.91, 13.16], [-8.23, 5.26, 13.16], [-6.17, 7.18, 13.33], [-4.11, 5.29, 15.98], [-6.17, 2.86, 16.15], [-6.17, 7.21, 16.15], [-8.23, 0.43, 16.31], [-6.17, 7.24, 18.97], [-8.23, 4.81, 19.13], [-8.23, 0.46, 19.13], [-6.17, 2.38, 19.3], [-4.11, 0.48, 21.87], [-6.16, 6.72, 22.03], [-6.17, 2.33, 22.02], [-8.24, 4.22, 22.2], [-6.12, 2.36, 24.7], [-8.2, 8.63, 24.96], [-4.18, 4.27, 24.76], [-6.15, 6.05, 25.0], [-2.06, 8.33, 7.15], [-4.11, 5.79, 7.17], [-4.11, 1.36, 7.52], [-2.06, 3.27, 7.49], [-0.0, 1.49, 10.15], [-2.06, 7.68, 10.22], [-2.06, 3.39, 10.23], [-4.12, 5.24, 10.42], [-2.06, 3.34, 13.0], [-4.11, 0.91, 13.16], [-4.11, 5.26, 13.16], [-2.06, 7.18, 13.33], [-0.0, 5.29, 15.98], [-2.06, 2.86, 16.15], [-2.06, 7.21, 16.15], [-4.11, 0.43, 16.31], [-2.06, 7.24, 18.97], [-4.11, 4.81, 19.13], [-4.11, 0.46, 19.13], [-2.06, 2.38, 19.3], [-12.33, 0.48, 21.88], [-2.07, 6.74, 22.11], [-2.05, 2.33, 22.06], [-4.1, 4.23, 22.13], [-2.11, 2.39, 24.78], [-4.23, 8.62, 25.42], [-0.01, 4.17, 25.02], [-2.17, 6.07, 25.25], [-10.28, 8.33, 7.15], [-12.34, 5.79, 7.17], [-12.34, 1.36, 7.52], [-10.29, 3.27, 7.49], [-8.23, 1.49, 10.15], [-10.29, 7.68, 10.22], [-10.29, 3.39, 10.23], [-0.0, 5.24, 10.42], [-10.29, 3.34, 13.0], [-12.34, 0.91, 13.16], [-12.34, 5.26, 13.16], [-10.29, 7.18, 13.33], [-8.23, 5.29, 15.98], [-10.29, 2.86, 16.15], [-10.29, 7.21, 16.15], [-12.34, 0.43, 16.31], [-10.29, 7.24, 18.97], [-12.34, 4.81, 19.13], [-12.34, 0.46, 19.13], [-10.29, 2.38, 19.3], [-8.24, 0.48, 21.86], [-10.26, 6.71, 22.13], [-10.28, 2.37, 22.07], [-0.0, 4.26, 22.3], [-10.27, 2.4, 24.81], [-12.29, 8.63, 25.01], [-8.12, 4.23, 24.92], [-10.22, 6.03, 25.51], [-4.02, 6.54, 48.85], [-5.21, 4.23, 47.97], [-5.18, 8.65, 47.96], [-3.78, 1.99, 48.66], [-7.17, 8.66, 46.33], [-2.7, 6.42, 46.38], [-2.57, 2.07, 46.34], [-7.2, 4.18, 46.1], [-4.05, 2.11, 44.11], [-5.67, 8.56, 43.99], [-5.63, 4.21, 43.99], [-4.05, 6.3, 43.88], [-7.14, 4.25, 41.82], [-2.59, 2.0, 41.71], [-2.54, 6.34, 41.71], [-7.14, 8.44, 41.61], [-4.05, 6.39, 39.54], [-5.67, 4.13, 39.43], [-5.63, 8.48, 39.44], [-4.05, 1.87, 39.33], [-7.14, 8.52, 37.27], [-2.59, 6.27, 37.16], [-2.54, 1.92, 37.16], [-7.14, 4.01, 37.06], [-4.05, 1.96, 34.99], [-5.67, 8.4, 34.88], [-5.63, 4.05, 34.89], [-4.05, 6.14, 34.78], [-7.07, 4.11, 32.68], [-2.69, 1.86, 32.56], [-2.61, 6.16, 32.55], [-7.07, 8.26, 32.48], [-3.93, 6.23, 30.22], [-5.73, 4.13, 30.19], [-5.65, 8.21, 30.25], [-4.2, 1.75, 30.18], [-7.08, 8.3, 28.05], [-2.22, 6.17, 27.89], [-2.09, 1.75, 28.72], [-7.45, 3.88, 27.98], [-10.19, 6.54, 48.85], [-11.38, 4.23, 47.97], [-11.35, 8.65, 47.96], [-9.95, 1.99, 48.66], [-1.0, 8.66, 46.33], [-8.87, 6.42, 46.38], [-8.75, 2.07, 46.34], [-1.03, 4.18, 46.1], [-10.22, 2.11, 44.11], [-11.84, 8.56, 43.99], [-11.8, 4.21, 43.99], [-10.22, 6.3, 43.88], [-0.96, 4.25, 41.82], [-8.76, 2.0, 41.71], [-8.71, 6.34, 41.71], [-0.96, 8.44, 41.61], [-10.22, 6.39, 39.54], [-11.84, 4.13, 39.43], [-11.8, 8.48, 39.44], [-10.22, 1.87, 39.33], [-0.96, 8.52, 37.27], [-8.76, 6.27, 37.16], [-8.71, 1.92, 37.16], [-0.96, 4.01, 37.06], [-10.22, 1.96, 34.99], [-11.84, 8.4, 34.88], [-11.8, 4.05, 34.89], [-10.22, 6.14, 34.78], [-1.01, 4.09, 32.75], [-8.65, 1.84, 32.71], [-8.66, 6.19, 32.64], [-1.08, 8.29, 32.58], [-10.15, 6.3, 30.46], [-11.74, 4.07, 30.5], [-11.84, 8.27, 30.53], [-10.3, 1.69, 30.48], [-0.66, 8.43, 28.21], [-9.07, 6.23, 27.85], [-8.42, 1.65, 28.75], [-0.75, 3.82, 28.08]], "relaxed_positions_A": [[-6.17, 8.33, 7.15], [-8.22, 5.79, 7.17], [-8.23, 1.36, 7.52], [-6.17, 3.27, 7.49], [-4.11, 1.49, 10.15], [-6.17, 7.68, 10.22], [-6.17, 3.39, 10.23], [-8.23, 5.24, 10.42], [-6.17, 3.34, 13.0], [-8.23, 0.91, 13.16], [-8.23, 5.26, 13.16], [-6.17, 7.18, 13.33], [-4.11, 5.29, 15.98], [-6.17, 2.86, 16.15], [-6.17, 7.21, 16.15], [-8.23, 0.43, 16.31], [-6.17, 7.24, 18.97], [-8.23, 4.81, 19.13], [-8.23, 0.46, 19.13], [-6.17, 2.38, 19.3], [-4.11, 0.45, 21.94], [-6.16, 6.73, 22.06], [-6.18, 2.34, 22.08], [-8.24, 4.29, 22.23], [-6.14, 2.36, 24.82], [-8.22, 8.67, 25.04], [-4.19, 4.33, 24.88], [-6.17, 6.16, 25.06], [-2.06, 8.33, 7.15], [-4.11, 5.79, 7.17], [-4.11, 1.36, 7.52], [-2.06, 3.27, 7.49], [-0.0, 1.49, 10.15], [-2.06, 7.68, 10.22], [-2.06, 3.39, 10.23], [-4.12, 5.24, 10.42], [-2.06, 3.34, 13.0], [-4.11, 0.91, 13.16], [-4.11, 5.26, 13.16], [-2.06, 7.18, 13.33], [0.0, 5.29, 15.98], [-2.06, 2.86, 16.15], [-2.06, 7.21, 16.15], [-4.11, 0.43, 16.31], [-2.06, 7.24, 18.97], [-4.11, 4.81, 19.13], [-4.11, 0.46, 19.13], [-2.06, 2.38, 19.3], [-12.33, 0.45, 21.95], [-2.08, 6.75, 22.15], [-2.06, 2.34, 22.13], [-4.1, 4.29, 22.2], [-2.11, 2.4, 24.9], [-4.23, 8.67, 25.44], [-0.01, 4.25, 25.11], [-2.16, 6.19, 25.33], [-10.28, 8.33, 7.15], [-12.34, 5.79, 7.17], [-12.34, 1.36, 7.52], [-10.29, 3.27, 7.49], [-8.23, 1.49, 10.15], [-10.29, 7.68, 10.22], [-10.29, 3.39, 10.23], [-0.0, 5.24, 10.42], [-10.29, 3.34, 13.0], [-12.34, 0.91, 13.16], [-12.34, 5.26, 13.16], [-10.29, 7.18, 13.33], [-8.23, 5.29, 15.98], [-10.29, 2.86, 16.15], [-10.29, 7.21, 16.15], [-12.34, 0.43, 16.31], [-10.29, 7.24, 18.97], [-12.34, 4.81, 19.13], [-12.34, 0.46, 19.13], [-10.29, 2.38, 19.3], [-8.25, 0.45, 21.93], [-10.27, 6.73, 22.16], [-10.29, 2.38, 22.13], [-0.01, 4.32, 22.34], [-10.28, 2.41, 24.91], [-12.31, 8.67, 25.08], [-8.14, 4.3, 25.0], [-10.24, 6.14, 25.65], [-4.01, 6.54, 48.96], [-5.2, 4.23, 48.08], [-5.17, 8.65, 48.07], [-3.77, 1.99, 48.77], [-7.16, 8.66, 46.43], [-2.69, 6.42, 46.49], [-2.57, 2.07, 46.45], [-7.19, 4.18, 46.2], [-4.04, 2.11, 44.22], [-5.66, 8.56, 44.09], [-5.62, 4.21, 44.1], [-4.04, 6.3, 43.99], [-7.13, 4.25, 41.93], [-2.58, 2.0, 41.82], [-2.53, 6.35, 41.82], [-7.13, 8.44, 41.71], [-4.04, 6.39, 39.65], [-5.66, 4.13, 39.54], [-5.62, 8.48, 39.54], [-4.04, 1.88, 39.44], [-7.13, 8.52, 37.37], [-2.58, 6.27, 37.27], [-2.53, 1.92, 37.27], [-7.13, 4.01, 37.16], [-4.04, 1.96, 35.1], [-5.66, 8.4, 34.99], [-5.62, 4.05, 34.99], [-4.04, 6.15, 34.89], [-7.06, 4.12, 32.79], [-2.68, 1.88, 32.66], [-2.61, 6.17, 32.64], [-7.07, 8.27, 32.6], [-3.91, 6.27, 30.3], [-5.7, 4.16, 30.32], [-5.67, 8.22, 30.36], [-4.21, 1.76, 30.3], [-7.06, 8.34, 28.15], [-2.19, 6.22, 27.95], [-2.1, 1.75, 28.85], [-7.4, 3.94, 28.11], [-10.18, 6.54, 48.96], [-11.37, 4.23, 48.08], [-11.34, 8.65, 48.07], [-9.94, 1.99, 48.77], [-0.99, 8.66, 46.43], [-8.86, 6.42, 46.49], [-8.74, 2.07, 46.45], [-1.02, 4.18, 46.2], [-10.21, 2.11, 44.22], [-11.84, 8.56, 44.09], [-11.79, 4.21, 44.1], [-10.21, 6.3, 43.99], [-0.96, 4.25, 41.93], [-8.75, 2.0, 41.82], [-8.7, 6.35, 41.82], [-0.96, 8.44, 41.71], [-10.21, 6.39, 39.65], [-11.84, 4.13, 39.54], [-11.79, 8.48, 39.54], [-10.21, 1.88, 39.44], [-0.96, 8.52, 37.37], [-8.75, 6.27, 37.27], [-8.7, 1.92, 37.27], [-0.96, 4.01, 37.16], [-10.21, 1.96, 35.1], [-11.84, 8.4, 34.99], [-11.79, 4.05, 34.99], [-10.21, 6.15, 34.89], [-1.01, 4.1, 32.85], [-8.64, 1.85, 32.8], [-8.66, 6.19, 32.74], [-1.08, 8.3, 32.7], [-10.14, 6.32, 30.56], [-11.73, 4.09, 30.6], [-11.83, 8.28, 30.64], [-10.29, 1.72, 30.57], [-0.62, 8.47, 28.31], [-9.03, 6.28, 27.95], [-8.39, 1.7, 28.86], [-0.78, 3.83, 28.21]], "largest_force_eV_per_A": 0.04}, "run_times": ["structure search with the learned potential PET-MAD and D3 (164 atoms): 188 s on 16 vCPUs (Intel Xeon).", "r²SCAN+rVV10 potentials and edges of a bulk crystal in our DFT code, 2 runs (4 atoms): 5 s each on 16 vCPUs (AMD EPYC).", "HSE06 band edges of a bulk crystal in our DFT code (4 atoms): 26 s on 16 vCPUs (Intel Xeon).", "HSE06 band edges of a bulk crystal in our DFT code (4 atoms): 8 s on 16 vCPUs (AMD EPYC).", "r²SCAN+rVV10 relaxation of a slab in our DFT code, 3 runs (80 to 164 atoms): 41 to 436 s each on 16 vCPUs (AMD EPYC, Intel Xeon).", "r²SCAN+rVV10 single point of a slab in our DFT code, 3 runs (80 to 164 atoms): 91 to 484 s each on 16 vCPUs (AMD EPYC, Intel Xeon)."]}